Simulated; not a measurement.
{"formula": "FrCmS2", "space_group": "R-3m", "property": "magnetic ground state among collinear orders", "method": {"name": "r²SCAN+rVV10", "program": "dft", "known_error": "On compounds of Ce, Yb and the actinides in our tests, it told rightly whether a magnet has a net moment or is an antiferromagnet in 29 of 41, and gave moments to 30 of 43 that have no magnetic order."}, "notes": ["The moments are spins alone, and a site's is that within a sphere whose radius is about 0.4 of its atom's shortest bond.", "The values with spin–orbit coupling rest on a further run, with no atom moved and the spins started along c. All the others leave it out.", "Nearly all the compounds of Cm and Fr from which the hull is built are copies of like elements' compounds, so a missing competing phase is likelier than usual.", "The gap in r²SCAN+rVV10 is typically 20 to 30% too narrow, by our tests.", "With spin–orbit coupling a gap in r²SCAN+rVV10 is usually too narrow, so it needn't be nearer the real one than the gap without.", "The nearest spins form triangles, whose three spins can't all be opposed. So a non-collinear order, which this search leaves out, may be lower."], "caution": "Some of these results are doubtful; see the notes after them.", "values": {"magnetic_order": "antiferromagnetic", "kind_of_order_is_decided_in_this_method": true, "net_moment_μB_per_formula_unit": 0.0, "site_moments_μB": {"Cm": [6.71, -6.71]}, "with_spin_orbit": {"sizes_of_spin_moments_μB": {"Cm": 6.54}}, "without_it_on_the_same_k_points": {"sizes_of_spin_moments_μB": {"Cm": 6.71}}, "list_of_orders": [{"order": "the ground state's order (spins opposed in 2/3 of the Cm–Cm pairs at 4.16 Å, 2/3 at 7.21 Å and 1/3 at 8.53 Å)", "energy_meV_per_magnetic_atom": -9.4}, {"order": "spins opposed in 2/3 of the Cm–Cm pairs at 4.16 Å, 1/3 at 7.21 Å and 1/3 at 8.53 Å", "energy_meV_per_magnetic_atom": -9.2}, {"order": "spins opposed in 2/3 of the Cm–Cm pairs at 4.16 Å, 2/3 at 7.21 Å and 2/3 at 8.53 Å", "energy_meV_per_magnetic_atom": -9.2}, {"order": "spins opposed in none of the Cm–Cm pairs at 4.16 Å, none at 7.21 Å and all at 8.53 Å", "energy_meV_per_magnetic_atom": 0.0}, {"order": "parallel spins", "energy_meV_per_magnetic_atom": 0}]}, "structure": {"cell": {"a": 4.161, "c": 24.568}, "sites": [["Fr", "3a", 0, 0, 0], ["Cm", "3b", 0, 0, 0.5], ["S", "6c", 0, 0, 0.2272]], "relaxed_in": "r²SCAN+rVV10", "starting_structure": "a guess, made by putting other elements into another crystal's structure, with its cell estimated from like compounds, by learned potentials and a fit to DFT's volumes"}, "ground_state": {"method": "r²SCAN+rVV10", "program": "dft", "energy_above_hull_meV_per_atom": 0}, "notes_on_the_results": {"notes": ["By their coarse meshes of k-points, the list's energies can be several meV off.", "Spins are opposed in 2/3 of the Cm–Cm pairs at 4.16 Å. The spins form alternating (101) layers, 3.6 Å apart.", "This is the lowest state found from five collinear starts. The list's distances and energies, per Cm, are from rougher runs with fewer k-points, on the structure relaxed from parallel spins. With the full k-points, and relaxed only where that promised a gain, this state lies 9.2 meV per Cm below parallel spins. Relaxing this order promised next to no gain, so its structure is the one to which the parallel start relaxed."]}}